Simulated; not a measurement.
{"reaction": "Al(CH3)2Cl + HN(CH3)2 → Al(N(CH3)2)(CH3)Cl + CH4", "what": "Protolysis in the gas: the N(CH3)2 of HN(CH3)2 takes the place of CH3 on Al, and that leaves with its H.", "about": "One reaction of two uncharged molecules in the gas. The first is a precursor for atomic layer or chemical vapour deposition, a fragment of one or the product of its earlier exchanges, and the other a co-reactant, etchant, by-product or radical that it may meet. Such reactions run where doses overlap, and are only analogues of those on a surface. The reaction was listed by rule, so the same pair may react faster in another way, and its molecules may never have been made. Each is taken as a monomer, though some, such as BH3 and many of Al's, dimerise. Formulas show which atoms are joined, and no multiple bonds.", "method": {"program": "PySCF 2.15.1, in Gaussian basis sets with density fitting. Elements beyond Kr have scalar-relativistic core potentials, and lighter ones no relativity.", "search": "The learned potential OrbMol-v2 searched each molecule's shapes, conformers and spins. It sought the path from random guesses with the bonds half made, and by drawing the free molecules together, and followed each saddle down on both sides. Isomers of one complex are taken to interconvert freely.", "structures": "The lowest few forms of each molecule and the lowest path's saddles were relaxed in ωB97X-D3(BJ), in def2-TZVP with def2-SVP on C and H. So were that path's intermediates, and the reactants' complex and the deepest one where the potential binds them by over 34 kJ/mol, in one whole spin. That functional also gave the harmonic vibrations (by finite differences), the dipoles, the Mayer bond orders and the Hirshfeld charges, whose free atoms are spherical, spin-restricted Hartree–Fock ones.", "energies": "Single points on those structures in def2-TZVPD, with no counterpoise correction. ωB97M-V is the main method, and each molecule has the spin that is lowest in it. Open shells are unrestricted, and so is a singlet saddle, pair's complex or molecule with a partly filled d shell, where ωB97X-D3(BJ) finds that lower. Those states were tested for stability only in that functional, from which the others start. The d⁰ molecules of Cr, Ru and Os were tested too, unless a doubt says otherwise, but are taken as open shells only where all four functionals prefer that by 8 kJ/mol or more, since exact exchange favours it. Other singlet molecules are restricted and untested. r²SCAN has no exact exchange, and usually puts barriers too low. Spin–orbit coupling is left out, but for the levels of free O, OH and halogen atoms, which are from separate first-order PBE0 runs in our DFT code.", "CCSD(T)": "On restricted Hartree–Fock orbitals with a frozen core, in def2-TZVPP, plus MP2's change on going to def2-QZVPP. It isn't extrapolated to a complete basis. Transition metals' outer s and p shells, and the d shells of Ga to Br and In to I, are correlated in these valence bases with no counterpoise correction, which overbinds their saddles and complexes (by up to 26 kJ/mol, or 39%, in a few tests in MP2).", "thermal_terms": "Ideal gases at 1 bar, of rigid rotors with unscaled harmonic vibrations, each in one conformer. The entropy of modes under about 100 cm⁻¹ is damped by Grimme's formula. All the methods share these terms.", "rates": "Transition-state theory from the free reactants over each saddle, with Eckart's tunnelling. That is in series with their meeting, as hard spheres 5 Å across, and with the products' parting, by detailed balance with such a meeting (or for a single product, with its falling apart at kT/h). They're forward rates, in the limit of high pressure, with any complex in a steady state. An error of 10 kJ/mol changes one eightfold at 300 °C. The shared entropies' error can be tenfold too, and isn't in the spread."}, "known_errors": ["Against measurements on small molecules, ωB97M-V missed three of our five marks. Its reaction enthalpies are off by 7 kJ/mol on average (8%) in 27 cases with no transition metal, which passed, and by 20 (24%) in 14 with one, which missed. Its 16 rates of abstraction are off threefold on average, which passed. Its 12 other rates are off twentyfold, and their changes between like cases by 106%, which missed. The worst are its only two of transition metals: Ti(NMe2)4 with NH3 is ten million times too slow, for no known reason, and Fe(CO)4 with H2, which changes spin, 20,000 times too fast. Its 20 activation energies are off by 7 kJ/mol (42%), which missed. In that order CCSD(T), which lacks that Ti case, is off by 6%, 16%, elevenfold, eightfold and 21%. Four more cases have no calculated rate. Nearly all the rates are of silanes and germanes, and none is of Mo, W, Ru, Rh or Ir, nor of an exchange between centres, a silylation, an addition to an oxo or a transfer of O.", "In 47 random cases with a rate, most of them small, a separate search from other random starts gave one over ten times higher in 1 (2%), by 300,000 times, and over ten times lower in 2.", "DFT refines only the potential's lowest saddle for a stage, unless that fails. "], "molecules": {"Al(CH3)2Cl": {"spin": "singlet", "reacting_bonds": ["Al–C 1.94 Å, order 1.10"], "charges_e": ["Al +0.58"], "dipole_D": 2.18, "symmetry_number": 2}, "HN(CH3)2": {"spin": "singlet", "reacting_bonds": ["H–N 1.01 Å, order 0.98"], "dipole_D": 1.07, "symmetry_number": 1}, "Al(N(CH3)2)(CH3)Cl": {"spin": "singlet", "reacting_bonds": ["Al–N 1.76 Å, order 1.19"], "charges_e": ["Al +0.56"], "dipole_D": 2.26, "symmetry_number": 1}, "CH4": {"spin": "singlet", "reacting_bonds": ["H–C 1.10 Å, order 1.00"], "dipole_D": 0.0, "symmetry_number": 12}}, "reaction_enthalpy_at_298_K_kJ_mol": {"ωB97M-V": -93.8, "PW6B95-D3(BJ)": -96.3, "PBE0-D3(BJ)": -91.3, "r²SCAN-D4": -97.7, "CCSD(T)": -98.3, "range": "7.0 kJ/mol, 7% of their mean size", "signs": "agree"}, "of_which_zero_point_kJ_mol": -0.9, "reaction_entropy_at_298_K_J_mol_K": -38.4, "ωB97M-V_reaction_free_energy_at_1_bar_kJ_mol": {"100 °C": -79.5, "200 °C": -75.7, "300 °C": -71.9, "400 °C": -68.0}, "paths": [{"whole_spin": "singlet", "tries": 128, "path": "The lowest found. A lower one may exist.", "stages": [{"saddle_between": "the reactants' complex and the products' complex, by descents on the potential, whose saddle is like this one", "imaginary_mode_cm-1": "1481i", "enthalpy_over_the_free_reactants_at_298_K_kJ_mol": {"ωB97M-V": 9.6, "PW6B95-D3(BJ)": 8.9, "PBE0-D3(BJ)": -4.4, "r²SCAN-D4": -11.7, "CCSD(T)": 9.1, "range": "21.3 kJ/mol, 244% of their mean size", "signs": "differ"}, "of_which_zero_point_kJ_mol": -5.2, "entropy_at_298_K_J_mol_K": -173.4, "parting": ["Al–C 2.16 Å, order 0.60", "H–N 1.38 Å, order 0.32"], "forming": ["Al–N 1.89 Å, order 0.70", "H–C 1.40 Å, order 0.47"], "other_bonds_between_the_two": ["Al–H 1.78 Å, order 0.19"], "charge_on_the_first_reactants_atoms_e": -0.04, "structure_Å": "Al 0.00 0.00 0.00; C 1.42 -0.71 1.12; H 1.01 -1.32 1.94; H 2.00 0.10 1.59; H 2.12 -1.34 0.56; C -0.73 -1.55 -1.32; H -1.14 -1.93 -0.36; H -0.03 -2.32 -1.68; H -1.60 -1.50 -1.99; Cl -1.71 0.88 0.91; C 1.87 0.91 -2.01; H 2.40 1.77 -1.57; H 2.38 -0.01 -1.68; H 1.97 0.98 -3.11; N 0.47 0.88 -1.61; H -0.14 -0.35 -1.74; C -0.31 2.00 -2.13; H -0.22 2.06 -3.23; H 0.03 2.96 -1.70; H -1.37 1.87 -1.87"}], "lowest_complexes_found": [{"what": "the reactants' complex", "enthalpy_over_the_free_reactants_at_298_K_kJ_mol": {"ωB97M-V": -134.7, "PW6B95-D3(BJ)": -130.5, "PBE0-D3(BJ)": -133.9, "r²SCAN-D4": -135.4, "range": "4.9 kJ/mol, 4% of their mean size", "signs": "agree"}, "entropy_at_298_K_J_mol_K": -176.8, "parting": ["Al–C 1.96 Å, order 1.07", "H–N 1.02 Å, order 0.94"], "forming": ["Al–N 2.04 Å, order 0.51", "H–C 3.27 Å, order 0.00"], "charge_on_the_first_reactants_atoms_e": -0.34}]}], "rates": {"°C": [100, 200, 300, 400], "log10_rate_constant_cm3_per_molecule_and_s": {"ωB97M-V": [-16.4, -16.1, -15.8, -15.6], "PW6B95-D3(BJ)": [-16.3, -16.0, -15.7, -15.5], "PBE0-D3(BJ)": [-14.9, -14.8, -14.7, -14.6], "r²SCAN-D4": [-13.8, -14.0, -14.1, -14.1], "CCSD(T)": [-16.3, -16.0, -15.7, -15.5], "range": [2.6, 2.1, 1.7, 1.5]}, "ωB97M-V_log10_chance_per_collision": [-7.0, -6.7, -6.5, -6.3], "ωB97M-V_limited_at_300_°C_by": "a saddle", "ωB97M-V_tunnelling_factor_at_the_highest_saddle": [2.8, 1.9, 1.6, 1.4]}, "run_times": ["search over shapes, conformers and spins, with the learned potential OrbMol-v2, 4 runs (5 to 15 atoms): 9 to 46 s each on 4 vCPUs (AMD EPYC, Intel Xeon).", "ωB97X-D3(BJ) relaxations and vibrations, and single points in four functionals, in PySCF, 3 runs (5 to 10 atoms): 15 to 141 s each on 4 vCPUs (AMD EPYC).", "ωB97X-D3(BJ) relaxations and vibrations, and single points in four functionals, in PySCF (15 atoms): 472 s on 8 vCPUs (AMD EPYC).", "search for a reaction's path, with the learned potential OrbMol-v2, 2 runs (20 atoms): 483 to 570 s each on 16 vCPUs (AMD EPYC).", "ωB97X-D3(BJ) saddle search and vibrations, and single points in four functionals, in PySCF (20 atoms): 1,170 s on 8 vCPUs (AMD EPYC).", "ωB97X-D3(BJ) relaxation of a complex, its vibrations, and single points in four functionals, in PySCF (20 atoms): 894 s on 8 vCPUs (AMD EPYC).", "CCSD(T) in a triple-zeta basis, and MP2 in that and a quadruple-zeta one, in PySCF (20 atoms): 2,276 s on 32 vCPUs (Intel Xeon).", "CCSD(T) in a triple-zeta basis, and MP2 in that and a quadruple-zeta one, in PySCF (10 atoms): 167 s on 8 vCPUs (AMD EPYC).", "CCSD(T) in a triple-zeta basis, and MP2 in that and a quadruple-zeta one, in PySCF, 2 runs (5 to 10 atoms): 7 to 91 s each on 4 vCPUs (AMD EPYC).", "CCSD(T) in a triple-zeta basis, and MP2 in that and a quadruple-zeta one, in PySCF (15 atoms): 1,213 s on 16 vCPUs (AMD EPYC)."]}